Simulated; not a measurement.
{"material": "P6₃/mmc MoSe₂(0001) on Cmcm SnSe(010)", "family": "junctions of semiconductors and insulators", "design": {"substrate": "SnSe Cmcm", "film": "MoSe2", "fit": 1}, "method": "One abrupt interface between two stoichiometric slabs in vacuum, at 0 K, with the film strained to the substrate. Indices are on the axes of each space group's standard setting. Each crystal was relaxed beforehand in r²SCAN+rVV10 in VASP. The learned potential PET-MAD ranked its faces and endings, and with D3 chose the arrangement, and but for magnetic metals and some other magnets set the film's thinning and inner displacements and each slab's far face, which DFT holds as they are. r²SCAN+rVV10 in our DFT code (PAW, 480 eV, dipole correction) relaxed up to 6 Å on each side of the interface, and the same atoms of each slab alone, for up to three pairs of endings. The values are those of the pair with the highest work of separation less the cost of its two cuts, which is the potential's less what the bare slabs gain in DFT. Band edges are those of the unstrained bulk crystals in HSE06, plus any spin–orbit shift from r²SCAN in VASP, lined up by the atoms' potentials in each slab's middle, and followed to the interface along any field there.", "check_against_measurements": {"summary": "The valence offsets were compared with published measurements on 103 pairs, whatever face was measured, and the conduction offsets on 40, many of them derived from measured gaps. They were 0.91 and 0.93 eV off (root mean square). Half of the valence offsets were within 0.38 eV, but 19 missed by over 1 eV, and the worst by 3.9 eV. Sorted afterwards, those with a face that is said to be made neutral by a partly filled plane, or with a warning of a field, did no better than predicting no change, and those with a gap of over 6 eV were about 1.2 eV off. The work and the dipole are unchecked. About a fifth of the library was added after this comparison: most of its magnets, ordered alloys and semimetals, every crystal of over 24 atoms, and those with Pr, Nd or a noble gas.", "properties": {"valence offset": {"bar": "missed, with a mean error in a change of 0.92 eV, against a bar of 0.35 and 1.76 for predicting no change", "least_change_taken_as_resolved": "0.95 eV"}, "conduction offset": {"bar": "missed, with a mean error in a change of 0.70 eV, against a bar of 0.35 and 1.42 for predicting no change", "least_change_taken_as_resolved": "0.95 eV"}}}, "known_limit": "Our DFT code often warns that a k-mesh, which is shifted off Γ, lacks the crystal's symmetry. For 107 bulk crystals with that warning, the HSE06 gaps were within 0.1 eV of VASP's. Its effect on the slabs is untested.", "warnings": ["Nothing tests how far the two crystals would react in time, or whether this interface could be grown. Other faces, endings or oxygen contents can give very different values."], "substrate": {"formula": "SnSe", "space_group": "Cmcm", "lattice_lengths_A": [4.255, 11.738, 4.228], "face": "(010)", "cells_in_the_ending": 1, "outer_planes_before_relaxing": "SnSe, SnSe at 2.8 Å", "on_the_relaxed_bare_face": "each element's outermost atom lies at a depth of 0.0 Å for Sn and 0.3 Å for Se", "hse06_gap_eV": 0.49, "r2scan_rvv10_gap_without_spin_orbit_coupling_eV": 0.32, "spin_orbit_coupling_included": true, "bare_ionisation_energy_eV": 4.44, "bare_electron_affinity_eV": 3.95}, "film": {"formula": "MoSe2", "space_group": "P6_3/mmc", "lattice_lengths_A": [3.31, 3.31, 13.126], "face": "(0001)", "cells_in_the_ending": 1, "outer_planes_before_relaxing": "Se, Mo at 1.7 Å", "on_the_relaxed_bare_face": "each element's outermost atom lies at a depth of 0.0 Å for Se and 1.6 Å for Mo", "note": "The lattice lengths are the unstrained crystal's, and the bare levels the strained film's.", "hse06_gap_eV": 1.4, "r2scan_rvv10_gap_without_spin_orbit_coupling_eV": 1.0, "spin_orbit_coupling_included": true, "bare_ionisation_energy_eV": 5.51, "bare_electron_affinity_eV": 4.1}, "fit": "9 cells of MoSe₂(0001) on 5 of SnSe(010), with [1-100] along [101], in 90.0 Å² and 188 atoms; the film is strained by +4.7% and +0.7% in the plane and −1.2% along its normal", "values": {"valence_offset_eV": -0.91, "conduction_offset_eV": 0.0, "work_of_separation_J_per_m2": 0.42, "shortest_distance_across_A": 3.49, "interface_dipole_eV": 0.16, "alignment": "between types I and II, as the two conduction edges are nearly level"}, "standard_errors": {}, "definitions": {"valence_offset_eV": "The film's valence edge less the substrate's.", "conduction_offset_eV": "The film's conduction edge less the substrate's.", "work_of_separation_J_per_m2": "The energy to part the interface into two relaxed slabs, with the film still strained.", "shortest_distance_across_A": "The shortest distance between an atom of the substrate and one of the film.", "interface_dipole_eV": "How far joining raises the film's levels against the substrate's, from where a common vacuum level puts them."}, "search": ["the learned potential PET-MAD, with D3's dispersion, relaxed 32 placings, and has a work of separation of 0.39 J/m² for this one", "SnSe ends, before relaxing and in one cell of its face, in SnSe, SnSe at 2.8 Å", "MoSe₂ ends, before relaxing and in one cell of its face, in Se, Mo at 1.7 Å"], "other_endings": [], "bonding": "shortest distance across 3.49 Å (Se–Sn, the film's atom first); contacts within 1.17 times their covalent radii and 0.7 Å of both atoms' shortest: none", "structure": {"cell_A": [[4.228, 4.255, 0.0], [-12.685, 8.51, 0.0], [0.0, 0.0, 60.48]], "symbols": "Sn Se Se Sn Sn Se Se Sn Sn Se Se Sn Sn Se Se Sn Sn Se Se Sn Sn Se Se Sn Sn Se Se Sn Sn Se Se Sn Sn Se Se Sn Sn Se Se Sn Sn Se Se Sn Sn Se Se Sn Sn Se Se Sn Sn Se Se Sn Sn Se Se Sn Sn Se Se Sn Sn Se Se Sn Sn Se Se Sn Sn Se Se Sn Sn Se Se Sn Se Mo Se Se Mo Se Se Mo Se Se Mo Se Se Mo Se Se Mo Se Se Mo Se Se Mo Se Se Mo Se Se Mo Se Se Mo Se Se Mo Se Se Mo Se Se Mo Se Se Mo Se Se Mo Se Se Mo Se Se Mo Se Se Mo Se Se Mo Se Se Mo Se Se Mo Se Se Mo Se Se Mo Se Se Mo Se Se Mo Se Se Mo Se Se Mo Se Se Mo Se Se Mo Se Se Mo Se Se Mo Se Se Mo Se Se Mo Se Se Mo Se Se Mo Se", "substrate_atoms": 80, "positions_from_the_learned_potential_A": [[-7.54, 8.34, 6.95], [-5.26, 10.57, 7.19], [-7.38, 8.43, 9.65], [-5.44, 10.45, 9.9], [-7.4, 10.64, 12.88], [-5.29, 8.51, 13.13], [-7.4, 10.64, 15.59], [-5.29, 8.51, 15.84], [-7.4, 8.51, 18.75], [-5.29, 10.64, 19.0], [-7.4, 8.51, 21.46], [-5.29, 10.64, 21.7], [-7.35, 11.02, 24.67], [-9.46, 8.61, 24.91], [-7.35, 10.74, 27.37], [-5.26, 8.83, 27.64], [-3.31, 4.09, 6.95], [-1.04, 6.31, 7.19], [-3.16, 4.18, 9.65], [-1.21, 6.19, 9.9], [-3.17, 6.38, 12.88], [-1.06, 4.26, 13.13], [-3.17, 6.38, 15.59], [-1.06, 4.26, 15.84], [-3.17, 4.26, 18.75], [-1.06, 6.38, 19.0], [-3.17, 4.26, 21.46], [-1.06, 6.38, 21.7], [-3.22, 6.67, 24.68], [-5.04, 4.53, 24.91], [-2.93, 6.66, 27.37], [-0.94, 4.65, 27.59], [-3.31, 8.34, 6.95], [-5.26, 6.31, 7.19], [-3.16, 8.43, 9.65], [-5.44, 6.19, 9.9], [-7.4, 6.38, 12.88], [-5.29, 4.26, 13.13], [-7.4, 6.38, 15.59], [-5.29, 4.26, 15.84], [-3.17, 8.51, 18.75], [-5.29, 6.38, 19.0], [-3.17, 8.51, 21.46], [-5.29, 6.38, 21.7], [-7.38, 6.73, 24.67], [-5.28, 8.57, 24.91], [-7.4, 6.44, 27.37], [-5.32, 4.52, 27.63], [-11.76, 8.34, 6.95], [-9.49, 10.57, 7.19], [-11.61, 8.43, 9.65], [-9.67, 10.45, 9.9], [1.06, 2.13, 12.88], [-9.51, 8.51, 13.13], [1.06, 2.13, 15.59], [-9.51, 8.51, 15.84], [-11.63, 8.51, 18.75], [-9.51, 10.64, 19.0], [-11.63, 8.51, 21.46], [-9.51, 10.64, 21.7], [1.15, 2.53, 24.67], [3.26, 4.39, 24.91], [1.16, 2.27, 27.37], [-9.46, 8.86, 27.63], [0.92, 4.09, 6.95], [-1.04, 2.06, 7.19], [1.07, 4.18, 9.65], [-1.21, 1.94, 9.9], [-3.17, 2.13, 12.88], [3.17, 4.26, 13.13], [-3.17, 2.13, 15.59], [3.17, 4.26, 15.84], [1.06, 4.26, 18.75], [-1.06, 2.13, 19.0], [1.06, 4.26, 21.46], [-1.06, 2.13, 21.7], [-3.05, 2.57, 24.66], [-0.93, 4.41, 24.87], [-3.06, 2.27, 27.36], [3.25, 4.63, 27.63], [-7.49, 7.31, 53.53], [-5.6, 6.84, 51.9], [-7.49, 7.31, 50.28], [-5.57, 6.85, 47.05], [-7.46, 7.32, 45.42], [-5.58, 6.85, 43.79], [-7.47, 7.32, 40.57], [-5.58, 6.85, 38.93], [-7.47, 7.32, 37.3], [-5.55, 6.89, 34.08], [-7.43, 7.35, 32.46], [-5.54, 6.88, 30.83], [-9.84, 9.67, 53.53], [-7.95, 9.21, 51.9], [-9.84, 9.67, 50.28], [-7.92, 9.22, 47.05], [-9.81, 9.68, 45.42], [-7.92, 9.22, 43.79], [-9.82, 9.68, 40.57], [-7.93, 9.22, 38.93], [-9.82, 9.68, 37.3], [-7.9, 9.25, 34.08], [-9.78, 9.71, 32.45], [-7.89, 9.24, 30.83], [-6.55, 10.62, 53.53], [-4.66, 10.15, 51.9], [-6.55, 10.62, 50.28], [-4.63, 10.16, 47.05], [-6.53, 10.63, 45.42], [-4.64, 10.16, 43.79], [-6.53, 10.63, 40.57], [-4.64, 10.16, 38.93], [-6.53, 10.63, 37.3], [-8.84, 5.94, 34.08], [-6.5, 10.66, 32.46], [-8.84, 5.94, 30.83], [0.5, 3.53, 53.53], [2.39, 3.06, 51.9], [0.49, 3.53, 50.28], [2.41, 3.07, 47.05], [0.52, 3.54, 45.42], [2.41, 3.07, 43.79], [0.52, 3.54, 40.57], [2.41, 3.07, 38.93], [0.52, 3.54, 37.3], [2.44, 3.1, 34.08], [0.55, 3.57, 32.46], [2.44, 3.1, 30.83], [3.78, 4.47, 53.53], [-11.24, 8.26, 51.9], [3.78, 4.47, 50.28], [-11.21, 8.27, 47.05], [3.81, 4.48, 45.42], [-11.21, 8.27, 43.79], [3.81, 4.48, 40.57], [-11.22, 8.27, 38.93], [3.81, 4.48, 37.3], [-11.19, 8.31, 34.08], [3.84, 4.52, 32.46], [-11.19, 8.31, 30.83], [-1.85, 5.89, 53.53], [0.04, 5.43, 51.9], [-1.86, 5.89, 50.28], [0.06, 5.44, 47.05], [-1.83, 5.9, 45.42], [0.06, 5.44, 43.79], [-1.83, 5.9, 40.57], [0.06, 5.43, 38.93], [-1.83, 5.9, 37.3], [0.09, 5.47, 34.08], [-1.8, 5.93, 32.46], [0.1, 5.47, 30.84], [-2.79, 2.58, 53.53], [-0.9, 2.12, 51.9], [-2.8, 2.58, 50.28], [-0.88, 2.13, 47.05], [-2.77, 2.59, 45.42], [-0.88, 2.13, 43.79], [-2.77, 2.59, 40.57], [-0.88, 2.13, 38.93], [-2.77, 2.59, 37.3], [-0.85, 2.16, 34.08], [-2.73, 2.63, 32.46], [-0.85, 2.16, 30.83], [-4.2, 8.26, 53.53], [-2.31, 7.79, 51.9], [-4.2, 8.26, 50.28], [-2.29, 7.8, 47.05], [-4.18, 8.27, 45.42], [-2.29, 7.8, 43.79], [-4.18, 8.26, 40.57], [-2.29, 7.8, 38.93], [-4.18, 8.26, 37.3], [-2.26, 7.83, 34.08], [-4.15, 8.3, 32.45], [-2.26, 7.84, 30.84], [-5.14, 4.95, 53.53], [-3.25, 4.48, 51.9], [-5.14, 4.95, 50.28], [-3.22, 4.49, 47.05], [-5.12, 4.96, 45.42], [-3.23, 4.49, 43.79], [-5.12, 4.95, 40.57], [-3.23, 4.49, 38.93], [-5.12, 4.96, 37.3], [-3.2, 4.52, 34.08], [-5.08, 4.99, 32.46], [-3.19, 4.52, 30.83]], "relaxed_positions_A": [[-7.54, 8.34, 6.95], [-5.26, 10.57, 7.19], [-7.38, 8.43, 9.65], [-5.44, 10.45, 9.9], [-7.4, 10.64, 12.88], [-5.29, 8.51, 13.13], [-7.4, 10.64, 15.59], [-5.29, 8.51, 15.84], [-7.4, 8.51, 18.75], [-5.29, 10.64, 19.0], [-7.4, 8.51, 21.46], [-5.29, 10.64, 21.7], [-7.35, 10.99, 24.67], [-9.47, 8.62, 24.91], [-7.35, 10.74, 27.38], [-5.25, 8.83, 27.62], [-3.31, 4.09, 6.95], [-1.04, 6.31, 7.19], [-3.16, 4.18, 9.65], [-1.21, 6.19, 9.9], [-3.17, 6.38, 12.88], [-1.06, 4.26, 13.13], [-3.17, 6.38, 15.59], [-1.06, 4.26, 15.84], [-3.17, 4.26, 18.75], [-1.06, 6.38, 19.0], [-3.17, 4.26, 21.46], [-1.06, 6.38, 21.7], [-3.12, 6.73, 24.67], [-5.23, 4.37, 24.91], [-3.1, 6.5, 27.38], [-1.02, 4.57, 27.61], [-3.31, 8.34, 6.95], [-5.26, 6.31, 7.19], [-3.16, 8.43, 9.65], [-5.44, 6.19, 9.9], [-7.4, 6.38, 12.88], [-5.29, 4.26, 13.13], [-7.4, 6.38, 15.59], [-5.29, 4.26, 15.84], [-3.17, 8.51, 18.75], [-5.29, 6.38, 19.0], [-3.17, 8.51, 21.46], [-5.29, 6.38, 21.7], [-7.35, 6.72, 24.67], [-5.24, 8.61, 24.91], [-7.36, 6.49, 27.38], [-5.23, 4.59, 27.62], [-11.76, 8.34, 6.95], [-9.49, 10.57, 7.19], [-11.61, 8.43, 9.65], [-9.67, 10.45, 9.9], [1.06, 2.13, 12.88], [-9.51, 8.51, 13.13], [1.06, 2.13, 15.59], [-9.51, 8.51, 15.84], [-11.63, 8.51, 18.75], [-9.51, 10.64, 19.0], [-11.63, 8.51, 21.46], [-9.51, 10.64, 21.7], [1.12, 2.48, 24.66], [3.22, 4.37, 24.92], [1.11, 2.25, 27.38], [-9.47, 8.83, 27.61], [0.92, 4.09, 6.95], [-1.04, 2.06, 7.19], [1.07, 4.18, 9.65], [-1.21, 1.94, 9.9], [-3.17, 2.13, 12.88], [3.17, 4.26, 13.13], [-3.17, 2.13, 15.59], [3.17, 4.26, 15.84], [1.06, 4.26, 18.75], [-1.06, 2.13, 19.0], [1.06, 4.26, 21.46], [-1.06, 2.13, 21.7], [-3.12, 2.48, 24.67], [-1.0, 4.37, 24.9], [-3.12, 2.24, 27.38], [3.23, 4.61, 27.63], [-7.48, 7.33, 53.49], [-5.59, 6.86, 51.86], [-7.48, 7.32, 50.24], [-5.57, 6.87, 47.01], [-7.46, 7.34, 45.38], [-5.57, 6.87, 43.74], [-7.46, 7.33, 40.52], [-5.57, 6.87, 38.89], [-7.46, 7.33, 37.25], [-5.55, 6.89, 34.05], [-7.43, 7.35, 32.42], [-5.54, 6.88, 30.79], [-9.83, 9.69, 53.49], [-7.94, 9.22, 51.86], [-9.83, 9.69, 50.24], [-7.91, 9.23, 47.01], [-9.81, 9.7, 45.38], [-7.92, 9.23, 43.74], [-9.81, 9.7, 40.52], [-7.92, 9.23, 38.89], [-9.81, 9.7, 37.25], [-7.89, 9.25, 34.04], [-9.79, 9.71, 32.42], [-7.89, 9.25, 30.79], [-6.54, 10.63, 53.49], [-4.65, 10.17, 51.86], [-6.54, 10.63, 50.24], [-4.63, 10.18, 47.01], [-6.52, 10.65, 45.38], [-4.63, 10.18, 43.74], [-6.52, 10.64, 40.52], [-4.63, 10.18, 38.89], [-6.52, 10.64, 37.25], [-8.84, 5.94, 34.04], [-6.5, 10.67, 32.42], [-8.84, 5.95, 30.79], [0.5, 3.54, 53.49], [2.39, 3.08, 51.86], [0.5, 3.54, 50.24], [2.42, 3.09, 47.01], [0.53, 3.55, 45.38], [2.42, 3.09, 43.74], [0.53, 3.55, 40.52], [2.42, 3.09, 38.89], [0.53, 3.55, 37.25], [2.44, 3.1, 34.05], [0.55, 3.57, 32.42], [2.44, 3.1, 30.79], [3.79, 4.49, 53.49], [-11.23, 8.28, 51.86], [3.79, 4.49, 50.24], [-11.2, 8.29, 47.01], [3.82, 4.5, 45.38], [-11.2, 8.29, 43.74], [3.81, 4.5, 40.52], [-11.21, 8.29, 38.89], [3.81, 4.5, 37.25], [-11.19, 8.31, 34.05], [3.84, 4.52, 32.42], [-11.19, 8.31, 30.79], [-1.84, 5.91, 53.49], [0.04, 5.44, 51.86], [-1.85, 5.91, 50.24], [0.07, 5.45, 47.01], [-1.82, 5.92, 45.38], [0.07, 5.45, 43.74], [-1.82, 5.92, 40.52], [0.07, 5.45, 38.89], [-1.82, 5.92, 37.25], [0.09, 5.47, 34.04], [-1.8, 5.94, 32.42], [0.09, 5.47, 30.8], [-2.78, 2.6, 53.49], [-0.9, 2.13, 51.86], [-2.79, 2.6, 50.24], [-0.87, 2.14, 47.01], [-2.76, 2.61, 45.38], [-0.87, 2.14, 43.74], [-2.76, 2.61, 40.52], [-0.87, 2.14, 38.89], [-2.76, 2.61, 37.25], [-0.85, 2.16, 34.05], [-2.74, 2.63, 32.42], [-0.85, 2.16, 30.79], [-4.19, 8.27, 53.49], [-2.3, 7.81, 51.86], [-4.2, 8.27, 50.24], [-2.28, 7.82, 47.01], [-4.17, 8.28, 45.38], [-2.28, 7.82, 43.74], [-4.17, 8.28, 40.52], [-2.28, 7.81, 38.89], [-4.17, 8.28, 37.25], [-2.26, 7.83, 34.04], [-4.15, 8.3, 32.42], [-2.26, 7.84, 30.79], [-5.13, 4.96, 53.49], [-3.24, 4.5, 51.86], [-5.14, 4.96, 50.24], [-3.22, 4.51, 47.01], [-5.11, 4.97, 45.38], [-3.22, 4.51, 43.74], [-5.11, 4.97, 40.52], [-3.22, 4.5, 38.89], [-5.11, 4.97, 37.25], [-3.2, 4.52, 34.05], [-5.09, 4.99, 32.42], [-3.2, 4.52, 30.78]], "largest_force_eV_per_A": 0.019}, "run_times": ["structure search with the learned potential PET-MAD and D3 (188 atoms): 240 s on 16 vCPUs (AMD EPYC).", "r²SCAN+rVV10 potentials and edges of a bulk crystal in our DFT code, 2 runs (4 to 6 atoms): 5 to 6 s each on 16 vCPUs (AMD EPYC).", "HSE06 band edges of a bulk crystal in our DFT code, 2 runs (4 to 6 atoms): 9 s each on 16 vCPUs (AMD EPYC).", "r²SCAN+rVV10 relaxation of a slab in our DFT code, 3 runs (80 to 188 atoms): 203 to 1,978 s each on 16 vCPUs (AMD EPYC, Intel Xeon).", "r²SCAN+rVV10 single point of a slab in our DFT code, 3 runs (80 to 188 atoms): 135 to 1,029 s each on 16 vCPUs (Intel Xeon)."]}